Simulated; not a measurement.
{"material": "R-3m PdCoO₂(01-12) on Pnma MoO₃(100)", "family": "metals on semiconductors and insulators", "design": {"substrate": "MoO3", "film": "PdCoO2", "fit": 1}, "method": "One abrupt interface between two stoichiometric slabs in vacuum, at 0 K, with the film strained to the substrate. Indices are on the axes of each space group's standard setting. Each crystal was relaxed beforehand in r²SCAN+rVV10 in VASP. The learned potential PET-MAD ranked its faces and endings, and with D3 chose the arrangement, and but for magnetic metals and some other magnets set the film's thinning and inner displacements and each slab's far face, which DFT holds as they are. r²SCAN+rVV10 in our DFT code (PAW, 480 eV, dipole correction) relaxed up to 6 Å on each side of the interface, and the same atoms of each slab alone, for up to three pairs of endings. The values are those of the pair with the highest work of separation less the cost of its two cuts, which is the potential's less what the bare slabs gain in DFT. Band edges are those of the unstrained bulk crystals in HSE06, plus any spin–orbit shift from r²SCAN in VASP, lined up by the atoms' potentials in each slab's middle, and followed to the interface along any field there.", "check_against_measurements": {"summary": "The barriers were compared with published measurements on 249 pairs, whatever face was measured and with a pair's two barriers related by its measured gap, and were 0.45 eV off for electrons and 0.53 for holes (root mean square), with the largest misses on wide gaps. Their differences between two substrates under one metal beat predicting none, though for electrons only narrowly without the gaps of over 5 eV, but those between two metals on one substrate didn't: they were 0.44 eV off against 0.38, though 70% of those measured at 0.2 eV or more had the right sign. The works were compared with those of 62 pairs, mostly from liquid drops on ceramics or glass and then raised by 28% (the median by which the solid metals' calculated surface energies exceed their liquids' measured surface tensions), and were 0.76 J/m² too high on average, most of all on nitrides, SiC and diamond, and their differences were worse than predicting none (1.04 against 0.54 J/m²). The dipole is unchecked. Where two metals' barriers were calculated to differ by 0.65 eV or more, the measured difference was typically a third of that, so a ranking of metals is the calculation's, and may not hold in real contacts. The 25 electron barriers that were calculated at 0.6 eV or less, with 1.5 eV or more for holes, were 0.5 eV too low on average. About a fifth of the library was added after this comparison: most of its magnets, ordered alloys and semimetals, every crystal of over 24 atoms, and those with Pr, Nd or a noble gas. Eleven electron barriers with those metals, seven of them Cr's, were then 0.77 eV off, or 0.43 without Cr on BN, which was 2.2 eV too low. Three more were stopped unfinished.", "properties": {"electron barrier": {"bar": "missed, with an error in a change of substrate of 0.63 eV, against a bar of 0.40 and 1.31 for predicting no change", "least_change_taken_as_resolved": "0.65 eV"}, "hole barrier": {"bar": "missed, with an error in a change of substrate of 0.80 eV, against a bar of 0.40 and 1.71 for predicting no change", "least_change_taken_as_resolved": "0.8 eV"}}, "failed": {"a barrier's change between two metals on one substrate": "an error of 0.44 eV, against a bar of 0.40 and 0.38 for predicting no change", "work of separation": "an error in a change of 1.04 J/m², against a bar of 0.45 and 0.54 for predicting no change"}}, "warnings": ["Nothing tests how far the two crystals would react in time, or whether this interface could be grown. Other faces, endings or oxygen contents can give very different values."], "caution": "Some of these results are doubtful; see the notes after them.", "substrate": {"formula": "MoO3", "space_group": "Pnma", "lattice_lengths_A": [13.616, 3.687, 3.901], "face": "(100)", "cells_in_the_ending": 1, "outer_planes_before_relaxing": "O, MoO at 1.8 Å, O at 2.2 Å", "on_the_relaxed_bare_face": "each element's outermost atom lies at a depth of 0.0 Å for O and 1.7 Å for Mo", "hse06_gap_eV": 3.2, "r2scan_rvv10_gap_without_spin_orbit_coupling_eV": 2.25, "spin_orbit_coupling_included": true, "bare_ionisation_energy_eV": 9.57, "bare_electron_affinity_eV": 6.37}, "film": {"formula": "PdCoO2", "space_group": "R-3m", "lattice_lengths_A": [2.817, 2.817, 17.74], "face": "(01-12)", "cells_in_the_ending": 1, "outer_planes_before_relaxing": "O, PdCo at 0.5 Å, O at 1.1 Å, O at 2.4 Å", "on_the_relaxed_bare_face": "each element's outermost atom lies at a depth of 0.0 Å for O, 0.5 Å for Co and 0.5 Å for Pd", "note": "The lattice lengths are the unstrained crystal's, and the bare levels the strained film's.", "bare_work_function_eV": 4.96}, "fit": "4 cells of PdCoO₂(01-12) on 5 of MoO₃(100), with [4-3-11] along [02-1], in 71.9 Å² and 200 atoms; the film is strained by +4.7% and −0.6% in the plane and −1.6% along its normal", "values": {"electron_barrier_eV": 0.26, "hole_barrier_eV": 2.94, "work_of_separation_J_per_m2": 0.66, "shortest_distance_across_A": 1.91, "interface_dipole_eV": -1.68}, "standard_errors": {"electron_barrier_eV": 0.2, "hole_barrier_eV": 0.2, "interface_dipole_eV": 0.2}, "definitions": {"electron_barrier_eV": "The substrate's conduction edge less the Fermi level.", "hole_barrier_eV": "The Fermi level less the substrate's valence edge.", "work_of_separation_J_per_m2": "The energy to part the interface into two relaxed slabs, with the film still strained.", "shortest_distance_across_A": "The shortest distance between an atom of the substrate and one of the film.", "interface_dipole_eV": "How far joining raises the film's levels against the substrate's, from where a common vacuum level puts them.", "standard_errors": "Rough allowances for tied endings, a field in a slab, charge in r²SCAN's bands or a semimetal's gap on the k-mesh. They aren't statistical, and leave out the method's own error."}, "search": ["the learned potential PET-MAD, with D3's dispersion, relaxed 32 placings, and has a work of separation of 0.73 J/m² for this one", "MoO₃ ends, before relaxing and in one cell of its face, in O, MoO at 1.8 Å, O at 2.2 Å", "PdCoO₂ ends, before relaxing and in one cell of its face, in O, PdCo at 0.5 Å, O at 1.1 Å, O at 2.4 Å"], "other_endings": [], "bonding": "shortest distance across 1.91 Å (Co–O, the film's atom first); contacts within 1.17 times their covalent radii and 0.7 Å of both atoms' shortest: Co–O 2.8 per nm² at 1.91–1.93 Å, Pd–O 2.8 per nm² at 2.17–2.34 Å", "structure": {"cell_A": [[-7.374, 3.901, 0.0], [-3.687, -7.803, 0.0], [0.0, 0.0, 44.8]], "symbols": "O Mo O O O O Mo O O Mo O O O O Mo O O Mo O O O O Mo O O Mo O O O O Mo O O Mo O O O O Mo O O Mo O O O O Mo O O Mo O O O O Mo O O Mo O O O O Mo O O Mo O O O O Mo O O Mo O O O O Mo O O Mo O O O O Mo O O Mo O O O O Mo O O Mo O O O O Mo O O Mo O O O O Mo O O Mo O O O O Mo O O Co Pd O O Co Pd O O Co Pd O O Co Pd O O Co Pd O O Co Pd O O Co Pd O O Co Pd O O Co Pd O O Co Pd O O Co Pd O O Co Pd O O Co Pd O O Co Pd O O Co Pd O O Co Pd O O Co Pd O O Co Pd O O Co Pd O O Co Pd O", "substrate_atoms": 120, "positions_from_the_learned_potential_A": [[-6.45, -3.79, 6.64], [-6.45, -3.62, 8.29], [-6.46, -1.89, 8.51], [-4.61, -3.92, 8.83], [-6.46, 0.0, 10.67], [-4.61, -2.02, 10.97], [-4.61, -0.29, 11.2], [-4.61, -0.13, 12.86], [-6.45, -2.08, 13.46], [-6.45, -2.25, 15.12], [-6.45, -0.08, 15.35], [-4.61, -1.95, 15.65], [-6.45, -1.95, 17.48], [-4.61, -3.82, 17.78], [-4.61, -1.65, 18.01], [-4.61, -1.82, 19.67], [-6.45, -3.77, 20.27], [-6.44, -3.6, 21.92], [-6.41, -1.86, 22.16], [-4.63, -3.9, 22.53], [-6.47, -0.02, 24.23], [-4.61, -1.92, 24.98], [-4.61, -0.19, 24.8], [-4.8, 0.48, 26.36], [-6.45, 0.11, 6.64], [-6.45, 0.28, 8.29], [-6.46, 2.02, 8.51], [-4.61, -0.02, 8.83], [-10.14, -3.9, 10.67], [-4.61, 1.88, 10.97], [-8.3, -4.19, 11.2], [-8.3, -4.04, 12.86], [-6.45, 1.82, 13.46], [-6.45, 1.65, 15.12], [-10.14, -3.98, 15.35], [-4.61, 1.95, 15.65], [-6.45, 1.95, 17.48], [-4.61, 0.08, 17.78], [-4.61, 2.25, 18.01], [-4.61, 2.08, 19.67], [-6.45, 0.13, 20.27], [-6.45, 0.28, 21.93], [-6.43, 2.02, 22.16], [-4.58, -0.01, 22.57], [-10.14, -3.87, 24.27], [-4.57, 1.99, 24.4], [-8.31, -4.14, 24.82], [-8.52, -4.16, 26.54], [-2.77, -3.79, 6.64], [-2.77, -3.62, 8.29], [-2.77, -1.89, 8.51], [-8.3, -0.02, 8.83], [-2.77, 0.0, 10.67], [-8.3, 1.88, 10.97], [-0.92, -0.29, 11.2], [-0.92, -0.13, 12.86], [-2.77, -2.08, 13.46], [-2.77, -2.25, 15.12], [-2.77, -0.08, 15.35], [-8.3, 1.95, 15.65], [-2.77, -1.95, 17.48], [-8.3, 0.08, 17.78], [-0.92, -1.65, 18.01], [-0.92, -1.82, 19.67], [-2.77, -3.77, 20.27], [-2.79, -3.62, 21.92], [-2.78, -1.89, 22.18], [-8.31, -0.05, 22.47], [-2.72, -0.01, 24.49], [-8.31, 1.83, 24.29], [-0.88, -0.42, 24.79], [-0.62, -0.72, 26.47], [-2.77, 0.11, 6.64], [-2.77, 0.28, 8.29], [-6.46, -5.79, 8.51], [-0.93, -0.02, 8.83], [-6.46, -3.9, 10.67], [-4.61, -5.92, 10.97], [-4.61, -4.19, 11.2], [-4.61, -4.04, 12.86], [-6.45, -5.99, 13.46], [-6.45, -6.15, 15.12], [-6.45, -3.98, 15.35], [-4.61, -5.85, 15.65], [-6.45, -5.85, 17.48], [-0.92, 0.08, 17.78], [-4.61, -5.55, 18.01], [-4.61, -5.72, 19.67], [-2.77, 0.13, 20.27], [-2.75, 0.3, 21.92], [-6.46, -5.77, 22.18], [-0.93, 0.01, 22.5], [-6.42, -3.86, 24.48], [-4.61, -5.99, 24.75], [-4.6, -4.26, 24.89], [-4.51, -4.12, 26.59], [-10.14, -3.79, 6.64], [-10.14, -3.62, 8.29], [-2.77, -5.79, 8.51], [-8.3, -3.92, 8.83], [-2.77, -3.9, 10.67], [-8.3, -2.02, 10.97], [-8.3, -0.29, 11.2], [-8.3, -0.13, 12.86], [-10.14, -2.08, 13.46], [-10.14, -2.25, 15.12], [-2.77, -3.98, 15.35], [-8.3, -1.95, 15.65], [-2.77, -5.85, 17.48], [-8.3, -3.82, 17.78], [-8.3, -1.65, 18.01], [-8.3, -1.82, 19.67], [-10.14, -3.77, 20.27], [-10.13, -3.61, 21.93], [-2.79, -5.78, 22.16], [-8.27, -3.82, 22.54], [-2.81, -3.92, 24.3], [-8.31, -2.0, 24.77], [-8.3, -0.25, 24.74], [-8.3, 0.19, 26.4], [-5.33, 0.06, 38.16], [-7.05, 0.55, 37.66], [-4.78, -1.74, 37.62], [-6.06, 2.19, 37.26], [-6.93, 0.22, 35.86], [-5.91, 1.77, 35.4], [-6.37, -1.64, 35.36], [-7.66, 2.35, 34.89], [-5.75, 1.33, 33.57], [-7.5, 1.9, 33.07], [-5.2, -0.54, 33.07], [-10.17, -4.35, 32.55], [-7.34, 1.47, 31.24], [-6.33, 3.01, 30.7], [-6.79, -0.39, 30.78], [-6.24, -2.27, 30.31], [-6.19, 2.6, 28.85], [-6.1, -2.63, 28.53], [-5.62, 0.66, 28.51], [-5.09, -1.18, 28.1], [-2.56, 1.04, 38.16], [-4.28, 1.53, 37.66], [-2.01, -0.77, 37.62], [-6.98, -4.64, 37.26], [-4.16, 1.2, 35.86], [-6.83, -5.05, 35.4], [-3.61, -0.66, 35.36], [-8.58, -4.48, 34.89], [-6.68, -5.5, 33.57], [-8.42, -4.92, 33.07], [-2.43, 0.44, 33.07], [-7.41, -3.37, 32.58], [-8.28, -5.36, 31.25], [-7.26, -3.82, 30.75], [-4.03, 0.57, 30.81], [-3.47, -1.29, 30.32], [-7.09, -4.25, 28.91], [-3.36, -1.64, 28.54], [-6.57, -6.15, 28.58], [-2.4, -0.14, 28.05], [-3.48, -5.79, 38.16], [-5.2, -5.3, 37.66], [-10.31, -3.69, 37.62], [-4.21, -3.67, 37.26], [-5.09, -5.63, 35.86], [-4.07, -4.08, 35.4], [-0.84, 0.31, 35.36], [-5.82, -3.5, 34.89], [-3.91, -4.52, 33.57], [-5.66, -3.95, 33.07], [-3.36, -6.39, 33.07], [-4.64, -2.4, 32.6], [-5.5, -4.4, 31.26], [-4.48, -2.84, 30.79], [-4.94, -6.27, 30.78], [-0.7, -0.32, 30.21], [-4.33, -3.26, 28.99], [-0.6, -0.63, 28.37], [-3.78, -5.14, 28.56], [-10.59, -3.0, 27.99], [-8.09, -0.91, 38.16], [-2.44, -4.32, 37.66], [-7.54, -2.72, 37.62], [-1.45, -2.69, 37.26], [-2.32, -4.65, 35.86], [-8.68, 0.8, 35.4], [-9.14, -2.61, 35.36], [-3.05, -2.53, 34.89], [-8.52, 0.35, 33.57], [-2.89, -2.97, 33.07], [-7.97, -1.51, 33.07], [-1.87, -1.42, 32.57], [-2.73, -3.42, 31.25], [-1.71, -1.86, 30.74], [-9.55, -1.38, 30.76], [-9.0, -3.24, 30.2], [-1.58, -2.27, 28.89], [-8.84, -3.61, 28.38], [-8.37, -0.29, 28.52], [-7.78, -2.09, 28.01]], "relaxed_positions_A": [[-6.45, -3.79, 6.64], [-6.45, -3.62, 8.29], [-6.46, -1.89, 8.51], [-4.61, -3.92, 8.83], [-6.46, 0.0, 10.67], [-4.61, -2.02, 10.97], [-4.61, -0.29, 11.2], [-4.61, -0.13, 12.86], [-6.45, -2.08, 13.46], [-6.45, -2.25, 15.12], [-6.45, -0.08, 15.35], [-4.61, -1.95, 15.65], [-6.45, -1.95, 17.48], [-4.61, -3.82, 17.78], [-4.61, -1.65, 18.01], [-4.61, -1.82, 19.67], [-6.45, -3.77, 20.27], [-6.45, -3.6, 21.93], [-6.42, -1.86, 22.14], [-4.62, -3.88, 22.52], [-6.46, -0.01, 24.2], [-4.59, -1.9, 24.92], [-4.61, -0.16, 24.76], [-4.74, 0.49, 26.33], [-6.45, 0.11, 6.64], [-6.45, 0.28, 8.29], [-6.46, 2.02, 8.51], [-4.61, -0.02, 8.83], [-10.14, -3.9, 10.67], [-4.61, 1.88, 10.97], [-8.3, -4.19, 11.2], [-8.3, -4.04, 12.86], [-6.45, 1.82, 13.46], [-6.45, 1.65, 15.12], [-10.14, -3.98, 15.35], [-4.61, 1.95, 15.65], [-6.45, 1.95, 17.48], [-4.61, 0.08, 17.78], [-4.61, 2.25, 18.01], [-4.61, 2.08, 19.67], [-6.45, 0.13, 20.27], [-6.46, 0.29, 21.93], [-6.45, 2.04, 22.14], [-4.6, 0.02, 22.52], [-10.15, -3.88, 24.23], [-4.57, 2.02, 24.38], [-8.31, -4.09, 24.8], [-8.48, -4.14, 26.52], [-2.77, -3.79, 6.64], [-2.77, -3.62, 8.29], [-2.77, -1.89, 8.51], [-8.3, -0.02, 8.83], [-2.77, 0.0, 10.67], [-8.3, 1.88, 10.97], [-0.92, -0.29, 11.2], [-0.92, -0.13, 12.86], [-2.77, -2.08, 13.46], [-2.77, -2.25, 15.12], [-2.77, -0.08, 15.35], [-8.3, 1.95, 15.65], [-2.77, -1.95, 17.48], [-8.3, 0.08, 17.78], [-0.92, -1.65, 18.01], [-0.92, -1.82, 19.67], [-2.77, -3.77, 20.27], [-2.79, -3.61, 21.93], [-2.78, -1.87, 22.15], [-8.32, -0.03, 22.46], [-2.73, 0.01, 24.34], [-8.34, 1.85, 24.28], [-0.88, -0.37, 24.77], [-0.61, -0.69, 26.43], [-2.77, 0.11, 6.64], [-2.77, 0.28, 8.29], [-6.46, -5.79, 8.51], [-0.93, -0.02, 8.83], [-6.46, -3.9, 10.67], [-4.61, -5.92, 10.97], [-4.61, -4.19, 11.2], [-4.61, -4.04, 12.86], [-6.45, -5.99, 13.46], [-6.45, -6.15, 15.12], [-6.45, -3.98, 15.35], [-4.61, -5.85, 15.65], [-6.45, -5.85, 17.48], [-0.92, 0.08, 17.78], [-4.61, -5.55, 18.01], [-4.61, -5.72, 19.67], [-2.77, 0.13, 20.27], [-2.76, 0.3, 21.93], [-6.46, -5.76, 22.15], [-0.93, 0.03, 22.48], [-6.42, -3.85, 24.34], [-4.63, -5.97, 24.79], [-4.63, -4.22, 24.87], [-4.69, -4.03, 26.56], [-10.14, -3.79, 6.64], [-10.14, -3.62, 8.29], [-2.77, -5.79, 8.51], [-8.3, -3.92, 8.83], [-2.77, -3.9, 10.67], [-8.3, -2.02, 10.97], [-8.3, -0.29, 11.2], [-8.3, -0.13, 12.86], [-10.14, -2.08, 13.46], [-10.14, -2.25, 15.12], [-2.77, -3.98, 15.35], [-8.3, -1.95, 15.65], [-2.77, -5.85, 17.48], [-8.3, -3.82, 17.78], [-8.3, -1.65, 18.01], [-8.3, -1.82, 19.67], [-10.14, -3.77, 20.27], [-10.14, -3.6, 21.93], [-2.8, -5.76, 22.14], [-8.29, -3.81, 22.5], [-2.82, -3.94, 24.3], [-8.3, -1.99, 24.77], [-8.3, -0.21, 24.74], [-8.29, 0.22, 26.39], [-5.28, 0.1, 38.12], [-7.0, 0.59, 37.62], [-4.73, -1.7, 37.57], [-6.01, 2.23, 37.21], [-6.88, 0.27, 35.82], [-5.87, 1.82, 35.35], [-6.33, -1.6, 35.32], [-7.62, 2.39, 34.85], [-5.71, 1.37, 33.52], [-7.46, 1.94, 33.03], [-5.15, -0.49, 33.03], [-10.13, -4.3, 32.51], [-7.3, 1.51, 31.2], [-6.29, 3.06, 30.66], [-6.75, -0.36, 30.73], [-6.19, -2.23, 30.26], [-6.14, 2.62, 28.82], [-6.04, -2.61, 28.49], [-5.58, 0.67, 28.5], [-5.03, -1.16, 28.06], [-2.52, 1.08, 38.12], [-4.24, 1.57, 37.62], [-1.97, -0.73, 37.57], [-6.93, -4.6, 37.21], [-4.12, 1.24, 35.82], [-6.79, -5.01, 35.35], [-3.56, -0.62, 35.32], [-8.54, -4.44, 34.85], [-6.63, -5.46, 33.52], [-8.38, -4.88, 33.03], [-2.39, 0.48, 33.03], [-7.37, -3.33, 32.53], [-8.23, -5.33, 31.2], [-7.21, -3.78, 30.7], [-3.99, 0.61, 30.76], [-3.42, -1.25, 30.28], [-7.04, -4.22, 28.89], [-3.31, -1.62, 28.5], [-6.51, -6.12, 28.55], [-2.36, -0.11, 28.01], [-3.44, -5.75, 38.12], [-5.16, -5.26, 37.62], [-10.26, -3.65, 37.57], [-4.17, -3.62, 37.21], [-5.04, -5.59, 35.82], [-4.02, -4.04, 35.35], [-0.8, 0.35, 35.32], [-5.77, -3.46, 34.85], [-3.86, -4.48, 33.52], [-5.61, -3.91, 33.03], [-3.31, -6.35, 33.03], [-4.6, -2.35, 32.56], [-5.46, -4.36, 31.22], [-4.44, -2.8, 30.75], [-4.89, -6.22, 30.74], [-0.65, -0.27, 30.18], [-4.27, -3.24, 28.96], [-0.55, -0.6, 28.33], [-3.71, -5.12, 28.55], [-10.53, -2.98, 27.93], [-8.05, -0.87, 38.12], [-2.39, -4.28, 37.62], [-7.5, -2.68, 37.57], [-1.4, -2.65, 37.21], [-2.28, -4.61, 35.82], [-8.63, 0.84, 35.35], [-9.09, -2.57, 35.32], [-3.01, -2.49, 34.85], [-8.47, 0.4, 33.52], [-2.85, -2.93, 33.03], [-7.92, -1.47, 33.03], [-1.83, -1.38, 32.53], [-2.68, -3.38, 31.22], [-1.66, -1.82, 30.7], [-9.49, -1.34, 30.72], [-8.95, -3.2, 30.17], [-1.53, -2.24, 28.87], [-8.79, -3.59, 28.34], [-8.33, -0.28, 28.5], [-7.72, -2.07, 27.96]], "largest_force_eV_per_A": 0.088}, "notes_on_the_results": {"known_limit": "Against measurements of liquid metals on crystals with a gap, this method's works of separation did worse than predicting no change. They are those of ideal, clean faces, and can be many times the measured ones, above all on diamond, SiC and nitrides. ", "warnings": ["The Fermi level has reached r²SCAN's own conduction band, whose carriers hold it back, so the barriers are less sure. The edges are read just behind the relaxed atoms."]}, "run_times": ["structure search with the learned potential PET-MAD and D3 (200 atoms): 618 s on 16 vCPUs (AMD EPYC).", "r²SCAN+rVV10 potentials and edges of a bulk crystal in our DFT code (16 atoms): 6 s on 16 vCPUs (AMD EPYC).", "HSE06 band edges of a bulk crystal in our DFT code (16 atoms): 13 s on 16 vCPUs (Intel Xeon).", "r²SCAN+rVV10 relaxation of a slab in our DFT code, 3 runs (80 to 200 atoms): 49 to 3,094 s each on 16 vCPUs (AMD EPYC, Intel Xeon).", "r²SCAN+rVV10 single point of a slab in our DFT code, 3 runs (80 to 200 atoms): 95 to 573 s each on 16 vCPUs (Intel Xeon)."]}